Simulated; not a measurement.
{"formula": "Fr3Pt2O4", "space_group": "Cmcm", "property": "magnetic ground state among collinear orders", "method": {"name": "r²SCAN", "program": "dft", "known_error": "On insulators without a U in our tests, it told rightly whether a magnet has a net moment or is an antiferromagnet in 124 of 135, missed measured ordered moments by 0.4 μB on average, and gave an order to 9 of 22 that really have none."}, "notes": ["The moments are spins alone, and a site's is that within a sphere whose radius is about 0.4 of its atom's shortest bond.", "A label such as Pt1 counts that element's sites, in the structure's order.", "The values with spin–orbit coupling rest on a further run, with no atom moved and the spins started along c. All the others leave it out.", "Nearly all the compounds of Fr from which the hull is built are copies of like elements' compounds, so a missing competing phase is likelier than usual.", "The ground state's band edges weren't searched for again with spin–orbit coupling, so its gap with that may be too wide. The ground state's two gaps alone don't show whether spin–orbit coupling has inverted the bands."], "caution": "Some of these results are doubtful; see the notes after them.", "values": {"magnetic_order": "antiferromagnetic", "kind_of_order_is_decided_in_this_method": true, "net_moment_μB_per_formula_unit": 0.0, "site_moments_μB": {"Pt1": [0.18, -0.18], "O": [0.14, -0.14, 0.0]}, "with_spin_orbit": {"sizes_of_spin_moments_μB": {"Pt": {"from": 0.01, "to": 0.18}}}, "without_it_on_the_same_k_points": {"sizes_of_spin_moments_μB": {"Pt": {"from": 0.0, "to": 0.18}}}, "list_of_orders": [{"order": "parallel spins (0.2 μB on Pt)", "energy_meV_per_magnetic_atom": 0}, {"order": "spins opposed in none of the Pt1–Pt1 pairs at 6.01 Å and half at 6.24 Å (0.2 μB on Pt)", "energy_meV_per_magnetic_atom": 0.3}, {"order": "the ground state's order (spins opposed in all of the Pt1–Pt1 pairs at 6.01 Å and half at 6.24 Å)", "energy_meV_per_magnetic_atom": 1.3}, {"order": "spins opposed in all of the Pt1–Pt1 pairs at 6.01 Å and all at 6.24 Å", "energy_meV_per_magnetic_atom": 1.9}]}, "structure": {"cell": {"a": 6.53, "b": 10.669, "c": 11.993}, "sites": [["Fr", "4c", 0, 0.2904, 0.25], ["Fr", "8f", 0, 0.346, 0.5775], ["Pt", "4a", 0, 0, 0], ["Pt", "4c", 0, 0.9392, 0.25], ["O", "16h", 0.1925, 0.0622, 0.618]], "relaxed_in": "r²SCAN", "starting_structure": "a guess, made by putting other elements into another crystal's structure, with its cell estimated from like compounds, by learned potentials and a fit to DFT's volumes"}, "ground_state": {"method": "r²SCAN", "program": "dft", "energy_above_hull_meV_per_atom": 0}, "notes_on_the_results": {"notes": ["By their coarse meshes of k-points, the list's energies can be several meV off.", "Spins are opposed in all of the Pt1–Pt1 pairs at 6.00 Å and in half at 6.25 Å. The spins form alternating (112) layers, 4.1 Å apart.", "This is the lowest state found from 12 collinear starts. The list's distances and energies, per magnetic atom, are from rougher runs with fewer k-points, on the structure relaxed from parallel spins. With the two compared states relaxed and with the full k-points, this state lies 10.7 meV per magnetic atom below parallel spins. The list leaves out further states, from +1.9 up. The atoms that count as magnetic here are half of the Pt.", "In its magnetic order, a distortion strains the crystal by up to 0.3% and shifts atoms by up to 0.03 Å, which is averaged out in the structure that is given. Before that averaging, Pt1 has 4 O (2 at 1.99 and 2 at 2.03 Å).", "In r²SCAN, a gap as narrow as this crystal's is often half the real one, or less."]}}